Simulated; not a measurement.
{"reaction": "MoOF4 + Si(NH2)4 → Mo(OSi(NH2)3)(NH2)F4", "site": "Si(NH2)4 stands for an amino group. The surface is silicon nitride.", "what": "Addition across Mo=O. It breaks Si–N, and makes Mo–N and Si–O.", "about": "In area-selective deposition, unwanted growth often starts at a few sites or flaws of the surface that should stay bare. This is one first reaction at such a site, of a precursor, a fragment of one, an inhibitor, a co-reactant or a by-product. The second reactant is a small molecule that stands for one site of a surface, and its other groups only cap the bonds that would go on into the solid. It's free in the gas, so it lacks the solid's stiffness, crowding and neighbouring sites, and a cap that bends round and binds can set a value or a trend. Each molecule is taken as a monomer, though some dimerise, as many of Al's do. The entropies and rates are those of two free molecules, so they don't give a chance of sticking to a surface. The reaction was listed by rule, so the same pair may react faster in another way, and its molecules may never have been made. A complex may be held by a cap, and needn't be the lowest. Formulas show which atoms were joined at the start, and no multiple bonds.", "method": {"program": "PySCF 2.15.1, in Gaussian basis sets with density fitting. Elements beyond Kr have scalar-relativistic core potentials, and lighter ones no relativity.", "search": "The learned potential OrbMol-v2 searched each molecule's shapes, conformers and spins. It sought the path from random guesses with the bonds half made, and by drawing the free molecules together, and followed each saddle down on both sides. Isomers of one complex are taken to interconvert freely.", "structures": "The lowest few forms of each molecule and the lowest path's saddles were relaxed in ωB97X-D3(BJ), in def2-TZVP with def2-SVP on C and H. So were that path's intermediates, and the reactants' complex and the deepest one where the potential binds them by over 34 kJ/mol, in one whole spin. That functional also gave the harmonic vibrations (by finite differences), the dipoles, the Mayer bond orders and the Hirshfeld charges, whose free atoms are spherical, spin-restricted Hartree–Fock ones. A structure that is marked as repeated is ωB97X-V's instead, as are its vibrations.", "energies": "Single points on those structures in def2-TZVPD, with no counterpoise correction. ωB97M-V is the main method, and each molecule has the spin that is lowest in it. Open shells are unrestricted, and so is a singlet saddle, pair's complex or molecule with a partly filled d shell, where ωB97X-D3(BJ) finds that lower. Those states were tested for stability only in that functional, from which the others start. The d⁰ molecules of Cr, Ru and Os were tested too, unless a doubt says otherwise, but are taken as open shells only where all four functionals prefer that by 8 kJ/mol or more, since exact exchange favours it. Other singlet molecules are restricted and untested. r²SCAN has no exact exchange, and usually puts barriers too low. Spin–orbit coupling is left out, but for the levels of free O, OH and halogen atoms, which are from separate first-order PBE0 runs in our DFT code.", "thermal_terms": "Ideal gases at 1 bar, of rigid rotors with unscaled harmonic vibrations, each in one conformer. The entropy of modes under about 100 cm⁻¹ is damped by Grimme's formula. All the methods share these terms.", "rates": "Transition-state theory from the free reactants over each saddle, with Eckart's tunnelling. That is in series with their meeting, as hard spheres 5 Å across, and with the products' parting, by detailed balance with such a meeting (or for a single product, with its falling apart at kT/h). They're forward rates, in the limit of high pressure, with any complex in a steady state. An error of 10 kJ/mol changes one eightfold at 300 °C. The shared entropies' error can be tenfold too, and isn't in the spread."}, "known_errors": ["Against measurements on small molecules, ωB97M-V missed three of our five marks. Its reaction enthalpies are off by 7 kJ/mol on average (8%) in 27 cases with no transition metal, which passed, and by 20 (24%) in 14 with one, which missed. Its 16 rates of abstraction are off threefold on average, which passed. Its 12 other rates are off twentyfold, and their changes between like cases by 106%, which missed. The worst are its only two of transition metals: Ti(NMe2)4 with NH3 is ten million times too slow, for no known reason, and Fe(CO)4 with H2, which changes spin, 20,000 times too fast. Its 20 activation energies are off by 7 kJ/mol (42%), which missed. In that order CCSD(T), which lacks that Ti case, is off by 6%, 16%, elevenfold, eightfold and 21%. Four more cases have no calculated rate. Nearly all the rates are of silanes and germanes, and none is of Mo, W, Ru, Rh or Ir, nor of an exchange between centres, a silylation, an addition to an oxo or a transfer of O.", "In 47 random cases with a rate, most of them small, a separate search from other random starts gave one over ten times higher in 1 (2%), by 300,000 times, and over ten times lower in 2.", "DFT refines only the potential's lowest saddle for a stage, unless that fails. ", "No site's model was checked against a measurement on a surface. So a small difference between two sites may be chance."], "molecules": {"MoOF4": {"spin": "singlet", "charges_e": ["Mo +1.13"], "dipole_D": 0.24, "symmetry_number": 4}, "Si(NH2)4": {"spin": "singlet", "reacting_bonds": ["Si–N 1.72 Å, order 1.18"], "charges_e": ["Si +0.46"], "dipole_D": 0.01, "symmetry_number": 4}, "Mo(OSi(NH2)3)(NH2)F4": {"spin": "singlet", "reacting_bonds": ["Mo–N 1.91 Å, order 1.37", "Si–O 1.69 Å, order 0.89"], "charges_e": ["Mo +1.03", "Si +0.53"], "dipole_D": 8.1, "symmetry_number": 1}}, "the_parted_bond_in_the_product": "Si–N 3.38 Å, order 0.00", "reaction_enthalpy_at_298_K_kJ_mol": {"ωB97M-V": -30.2, "PW6B95-D3(BJ)": -42.2, "PBE0-D3(BJ)": -40.7, "r²SCAN-D4": -51.6, "range": "21.4 kJ/mol, 52% of their mean size", "signs": "agree"}, "of_which_zero_point_kJ_mol": 5.3, "reaction_entropy_at_298_K_J_mol_K": -157.2, "ωB97M-V_reaction_free_energy_at_1_bar_kJ_mol": {"100 °C": 29.3, "200 °C": 46.0, "300 °C": 62.7, "400 °C": 79.3}, "paths": [{"whole_spin": "singlet", "tries": 224, "path": "The lowest found. A lower one may exist.", "stages": [{"repeated": "So it was repeated in ωB97X-V, which gave any structure and vibrations here. ", "saddle_between": "the reactants' complex and the product, by descents in DFT", "imaginary_mode_cm-1": "218i", "enthalpy_over_the_free_reactants_at_298_K_kJ_mol": {"ωB97M-V": 67.0, "PW6B95-D3(BJ)": 56.2, "PBE0-D3(BJ)": 60.0, "r²SCAN-D4": 47.5, "range": "19.5 kJ/mol, 34% of their mean size", "signs": "agree"}, "of_which_zero_point_kJ_mol": 5.5, "entropy_at_298_K_J_mol_K": -173.0, "parting": ["Si–N 2.26 Å, order 0.39"], "forming": ["Mo–N 2.09 Å, order 0.85", "Si–O 1.82 Å, order 0.63"], "charge_on_the_first_reactants_atoms_e": -0.12, "structure_Å": "Mo 0.00 0.00 0.00; F -0.02 1.80 -0.44; F 0.06 -1.84 -0.04; F 1.66 -0.16 -0.81; F -1.26 -0.03 -1.34; O -0.98 0.00 1.45; N 0.02 1.34 3.83; H 0.85 1.90 3.76; H -0.44 1.47 4.72; Si -0.18 -0.18 3.08; N 1.26 0.63 1.54; H 2.25 0.47 1.34; H 1.15 1.63 1.68; N 0.81 -1.56 3.11; H 1.70 -1.65 2.66; H 0.60 -2.32 3.74; N -1.55 -0.77 3.96; H -1.93 -1.67 3.71; H -2.32 -0.13 4.14"}]}], "rates": {"°C": [100, 200, 300, 400], "log10_rate_constant_cm3_per_molecule_and_s": {"ωB97M-V": [-24.9, -22.8, -21.5, -20.5], "PW6B95-D3(BJ)": [-23.4, -21.6, -20.5, -19.6], "PBE0-D3(BJ)": [-23.9, -22.1, -20.8, -19.9], "r²SCAN-D4": [-22.2, -20.7, -19.7, -19.0], "range": [2.7, 2.1, 1.8, 1.5]}, "ωB97M-V_log10_chance_per_collision": [-15.4, -13.3, -12.0, -11.0], "ωB97M-V_limited_at_300_°C_by": "a saddle", "ωB97M-V_tunnelling_factor_at_the_highest_saddle": [1.0, 1.0, 1.0, 1.0]}, "doubts": ["Some of these results are doubtful; see the notes after them."], "notes_on_the_results": {"doubts": ["On the potential the singlet saddle's descent towards the products stops in a strained form, about 87 kJ/mol over them. The way between the two wasn't sought, so the barrier may be higher."]}, "run_times": ["search over shapes, conformers and spins, with the learned potential OrbMol-v2, 3 runs (6 to 19 atoms): 22 to 200 s each on 4 vCPUs (AMD EPYC).", "ωB97X-D3(BJ) relaxations and vibrations, and single points in four functionals, in PySCF, 2 runs (6 to 13 atoms): 175 to 249 s each on 8 vCPUs (AMD EPYC).", "ωB97X-D3(BJ) relaxations and vibrations, and single points in four functionals, in PySCF (19 atoms): 3,498 s on 16 vCPUs (AMD EPYC).", "search for a reaction's path, with the learned potential OrbMol-v2, 2 runs (19 atoms): 467 to 678 s each on 16 vCPUs (AMD EPYC, Intel Xeon).", "ωB97X-D3(BJ) saddle search and vibrations, and single points in four functionals, in PySCF (19 atoms): 5,571 s on 16 vCPUs (AMD EPYC).", "ωB97X-V saddle search and vibrations, and single points in four functionals, in PySCF (19 atoms): 7,299 s on 32 vCPUs (AMD EPYC).", "ωB97X-D3(BJ) relaxation of a complex, its vibrations, and single points in four functionals, in PySCF (19 atoms): 2,347 s on 16 vCPUs (AMD EPYC)."]}